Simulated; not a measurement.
{"series": "The ideal strength of diamond-cubic Si in shear on (1 1 1) along [1 1 -2], by pressure", "what_changes": "the hydrostatic pressure", "about": "These values are gathered from the members' own records, and the series may have further members that aren't given here. A pair of members is compared in the methods that have both. The methods disagree on it if two put it in opposite orders, each by more than any stated margin, and it's otherwise too close to tell if one is within that margin. Signs are counted likewise. A percentage is null where the mean size is within the margin. Agreement between methods doesn't show that they're right.", "quantities": [{"quantity": "the peak stress, in GPa", "methods_and_checks": [{"for": ["-2 GPa", "4 GPa", "8 GPa"], "about": "The ideal strength is the first peak of the true stress against the engineering strain, along a path that keeps the cell's periodicity and the symmetry that the load leaves. It is an upper bound for a crystal with no defects, and real ones usually fail far below it. Each functional followed its own path in VASP 6.6.1 (a patched build), but any value of HSE06's is an estimate from a single point. Values of this sort haven't been checked against measurements."}, {"for": ["0 GPa"], "about": "The ideal strength is the first peak of the true stress against the engineering strain, along a path that keeps the cell's periodicity and the symmetry that the load leaves. It is an upper bound for a crystal with no defects, and real ones usually fail far below it. Each functional followed its own path in VASP 6.6.1 (a patched build), but any value of HSE06's is an estimate from a single point. On the cases calculated so far, the main method missed its check against published measurements, most of them taken from abstracts or at second hand: a crystal's lowest limit in shear differed from the stress at an indenter's first pop-in by 38% (1.9 GPa) at the median of 22 crystals, and was the higher in 12, and the order was right in 83% of the pairs whose measurements differ by over 30%."}], "members": [{"member": "-2 GPa", "r2SCAN": 9.6, "PBEsol": 7.03, "RPBE": 8.1, "HSE06": 9.57}, {"member": "0 GPa", "note": "HSE06's estimate is rough, since on its coarser k-mesh the same estimate of r²SCAN's own stress is 8% off.", "r2SCAN": 9.25, "PBEsol": 6.68, "RPBE": 7.8, "HSE06": 9.26}, {"member": "4 GPa", "note": "HSE06's estimate is rough, since on its coarser k-mesh the same estimate of r²SCAN's own stress is 10% off.", "r2SCAN": 8.54, "PBEsol": 5.94, "RPBE": 7.15, "HSE06": 8.61}, {"member": "8 GPa", "note": "HSE06's estimate is rough, since on its coarser k-mesh the same estimate of r²SCAN's own stress is 12% off.", "r2SCAN": 7.89, "PBEsol": 5.21, "RPBE": 6.4, "HSE06": 8.55}], "agreement": {"margin": 0.2, "all methods": {"on_each_member's_sign": {"agree": 4, "disagree": 0}, "on_each_pair's_order": {"agree": 5, "disagree": 0, "too_close_to_tell": 1}}, "PBEsol against r2SCAN": {"on_each_member's_sign": {"agree": 4, "disagree": 0}, "on_each_pair's_order": {"agree": 6, "disagree": 0}, "mean_difference": -2.6, "mean_absolute_difference_as_percent_of_the_mean_size": 29.5, "mean_absolute_difference_in_changes_between_members_as_percent_of_their_mean_size": 6.2}, "RPBE against r2SCAN": {"on_each_member's_sign": {"agree": 4, "disagree": 0}, "on_each_pair's_order": {"agree": 6, "disagree": 0}, "mean_difference": -1.46, "mean_absolute_difference_as_percent_of_the_mean_size": 16.5, "mean_absolute_difference_in_changes_between_members_as_percent_of_their_mean_size": 6.3}, "HSE06 against r2SCAN": {"on_each_member's_sign": {"agree": 4, "disagree": 0}, "on_each_pair's_order": {"agree": 5, "disagree": 0, "too_close_to_tell": 1}, "mean_difference": 0.178, "mean_absolute_difference_as_percent_of_the_mean_size": 2.2, "mean_absolute_difference_in_changes_between_members_as_percent_of_their_mean_size": 36.5}}}, {"quantity": "the strain at the peak, in per cent", "methods_and_checks": [{"for": ["-2 GPa", "4 GPa", "8 GPa"], "about": "The ideal strength is the first peak of the true stress against the engineering strain, along a path that keeps the cell's periodicity and the symmetry that the load leaves. It is an upper bound for a crystal with no defects, and real ones usually fail far below it. Each functional followed its own path in VASP 6.6.1 (a patched build), but any value of HSE06's is an estimate from a single point. Values of this sort haven't been checked against measurements."}, {"for": ["0 GPa"], "about": "The ideal strength is the first peak of the true stress against the engineering strain, along a path that keeps the cell's periodicity and the symmetry that the load leaves. It is an upper bound for a crystal with no defects, and real ones usually fail far below it. Each functional followed its own path in VASP 6.6.1 (a patched build), but any value of HSE06's is an estimate from a single point. On the cases calculated so far, the main method missed its check against published measurements, most of them taken from abstracts or at second hand: a crystal's lowest limit in shear differed from the stress at an indenter's first pop-in by 38% (1.9 GPa) at the median of 22 crystals, and was the higher in 12, and the order was right in 83% of the pairs whose measurements differ by over 30%."}], "members": [{"member": "-2 GPa", "r2SCAN": 38.5, "PBEsol": 28.0, "RPBE": 31.5}, {"member": "0 GPa", "note": "HSE06's estimate is rough, since on its coarser k-mesh the same estimate of r²SCAN's own stress is 8% off.", "r2SCAN": 35.0, "PBEsol": 28.0, "RPBE": 28.0}, {"member": "4 GPa", "note": "HSE06's estimate is rough, since on its coarser k-mesh the same estimate of r²SCAN's own stress is 10% off.", "r2SCAN": 31.5, "PBEsol": 24.5, "RPBE": 28.0}, {"member": "8 GPa", "note": "HSE06's estimate is rough, since on its coarser k-mesh the same estimate of r²SCAN's own stress is 12% off.", "r2SCAN": 28.0, "PBEsol": 21.0, "RPBE": 24.5}], "agreement": {"margin": 2.0, "all methods": {"on_each_member's_sign": {"agree": 4, "disagree": 0}, "on_each_pair's_order": {"agree": 4, "disagree": 0, "too_close_to_tell": 2}}, "PBEsol against r2SCAN": {"on_each_member's_sign": {"agree": 4, "disagree": 0}, "on_each_pair's_order": {"agree": 5, "disagree": 0, "too_close_to_tell": 1}, "mean_difference": -7.88, "mean_absolute_difference_as_percent_of_the_mean_size": 23.7, "mean_absolute_difference_in_changes_between_members_as_percent_of_their_mean_size": 30.0}, "RPBE against r2SCAN": {"on_each_member's_sign": {"agree": 4, "disagree": 0}, "on_each_pair's_order": {"agree": 5, "disagree": 0, "too_close_to_tell": 1}, "mean_difference": -5.25, "mean_absolute_difference_as_percent_of_the_mean_size": 15.8, "mean_absolute_difference_in_changes_between_members_as_percent_of_their_mean_size": 40.0}}}]}